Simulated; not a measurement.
{"series": "Adsorption of Zr(NEtMe)4 on monoclinic ZrO₂(-111)", "what_changes": "how the surface is ended", "about": "These values are gathered from the members' own records, and the series may have further members that aren't given here. A pair of members is compared in the methods that have both. The methods disagree on it if two put it in opposite orders, each by more than any stated margin, and it's otherwise too close to tell if one is within that margin. Signs are counted likewise. A percentage is null where the mean size is within the margin. Agreement between methods doesn't show that they're right.", "quantities": [{"quantity": "adsorption energy, in eV", "methods_and_checks": ["Plane-wave PAW DFT, with one adsorbate in a periodic slab's cell. A learned potential proposed the poses, r²SCAN+rVV10 relaxed the best, and the other functionals took its lowest structure, which they relaxed again on metals and left as it was elsewhere, so another form may be lower in them. Each value is for the lowest structure found in which the adsorbate stays whole, counted from the clean slab and the free adsorbate, and is negative for binding. A member that reacted in every start, or in effect in its lowest structure, is missing. Reactions weren't searched for and no barrier was calculated, so a member with no remark on a lower product may be only metastable too. Members can also differ in their cell, as each one's coverage shows, and unlike surfaces in their slab's thickness and in how fully they're ended."], "members": [{"member": "bare monoclinic ZrO₂(-111)", "note": "0.8 per nm²; Zr bonded to the surface's O at 2.16 Å; its class is unchecked against measurements", "r²SCAN+rVV10": -3.6, "rev-vdW-DF2": -2.97, "RPBE-D3": -2.94, "HSE06-D3": -3.94, "ωB97M-V": -4.01}, {"member": "fluorinated monoclinic ZrO₂(-111), with 18.0 F per nm²", "note": "0.8 per nm²; N bonded to the surface's Zr at 2.27 Å, with 2 Zr–O and 5 Zr–F bonds of the slab opened; counted from a metastable form of the clean slab; its class is unchecked against measurements", "r²SCAN+rVV10": -2.12, "rev-vdW-DF2": -2.01, "RPBE-D3": -2.33, "HSE06-D3": -2.36, "ωB97M-V": -2.21}, {"member": "hydroxylated monoclinic ZrO₂(-111), with 4.5 bridging OH per nm²", "note": "0.8 per nm²; Zr bonded to the surface's O at 2.19 Å, hydrogen-bonded, with 1 Zr–O bond of the slab opened; its class is unchecked against measurements", "r²SCAN+rVV10": -2.27, "rev-vdW-DF2": -1.64, "RPBE-D3": -1.73, "HSE06-D3": -2.49, "ωB97M-V": -2.54}], "agreement": {"margin": 0.05, "all methods": {"on_each_member's_sign": {"agree": 3, "disagree": 0}, "on_each_pair's_order": {"agree": 2, "disagree": 1}}, "rev-vdW-DF2 against r²SCAN+rVV10": {"on_each_member's_sign": {"agree": 3, "disagree": 0}, "on_each_pair's_order": {"agree": 2, "disagree": 1}, "mean_difference": 0.457, "mean_absolute_difference_as_percent_of_the_mean_size": 17.1, "mean_absolute_difference_in_changes_between_members_as_percent_of_their_mean_size": 35.1}, "RPBE-D3 against r²SCAN+rVV10": {"on_each_member's_sign": {"agree": 3, "disagree": 0}, "on_each_pair's_order": {"agree": 2, "disagree": 1}, "mean_difference": 0.33, "mean_absolute_difference_as_percent_of_the_mean_size": 17.6, "mean_absolute_difference_in_changes_between_members_as_percent_of_their_mean_size": 58.8}, "HSE06-D3 against r²SCAN+rVV10": {"on_each_member's_sign": {"agree": 3, "disagree": 0}, "on_each_pair's_order": {"agree": 3, "disagree": 0}, "mean_difference": -0.267, "mean_absolute_difference_as_percent_of_the_mean_size": 10.0, "mean_absolute_difference_in_changes_between_members_as_percent_of_their_mean_size": 8.1}, "ωB97M-V against r²SCAN+rVV10": {"on_each_member's_sign": {"agree": 3, "disagree": 0}, "on_each_pair's_order": {"agree": 3, "disagree": 0}, "mean_difference": -0.257, "mean_absolute_difference_as_percent_of_the_mean_size": 9.6, "mean_absolute_difference_in_changes_between_members_as_percent_of_their_mean_size": 21.6}}}]}